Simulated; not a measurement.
{"series": "Co at the Σ5 (001) twist boundary of fcc metals", "what_changes": "the host", "about": "These values are gathered from the members' own records, and the series may have further members that aren't given here. A pair of members is compared in the methods that have both. The methods disagree on it if two put it in opposite orders, each by more than any stated margin, and it's otherwise too close to tell if one is within that margin. Signs are counted likewise. A percentage is null where the mean size is within the margin. Agreement between methods doesn't show that they're right.", "quantities": [{"quantity": "segregation energy, in eV: the guest's lowest form at the boundary less its lowest in the bulk, so negative where it's bound", "methods_and_checks": ["r²SCAN relaxations, from a learned potential's search, with the other methods as single points on those structures, scaled to their own lattices. They're at 0 K, with one guest in a small periodic cell. In our tests on 14 cases in metals, twice the area moved the lowest segregation energy by 0.04 eV on average (6% of the mean size, and at most 0.20 eV), and the change in the work of separation by 0.05 eV on average (5% of the mean size, and at most 0.39 eV). Harder searches on other potentials found a form over 0.05 eV lower, in the bulk or at the boundary, in none of 40 random cases, and on the faces in 1 of 40. This sort missed its lab check, of segregation energies in metals. Differences between guests' enthalpies in one metal were off by 0.43 eV, or 139% of their measured size. The median of three of our higher-energy boundaries stood for a polycrystal. Ours is the lowest site's energy at 0 K, while a measurement is made hot, and averages over many sites."], "members": [{"member": "Cu", "r²SCAN": -0.07}, {"member": "Rh", "r²SCAN": -0.15, "PBEsol": -0.14, "RPBE": -0.11}, {"member": "Ir", "r²SCAN": -0.15, "PBEsol": -0.23, "RPBE": -0.18}], "agreement": {"margin": 0.05, "PBEsol against r²SCAN": {"on_each_member's_sign": {"agree": 2, "disagree": 0}, "on_each_pair's_order": {"agree": 0, "disagree": 0, "too_close_to_tell": 1}, "mean_difference": -0.035, "mean_absolute_difference_as_percent_of_the_mean_size": 30.0, "mean_absolute_difference_in_changes_between_members_as_percent_of_their_mean_size": null}, "RPBE against r²SCAN": {"on_each_member's_sign": {"agree": 2, "disagree": 0}, "on_each_pair's_order": {"agree": 0, "disagree": 0, "too_close_to_tell": 1}, "mean_difference": 0.005, "mean_absolute_difference_as_percent_of_the_mean_size": 23.3, "mean_absolute_difference_in_changes_between_members_as_percent_of_their_mean_size": null}}}, {"quantity": "change in the ideal work of separation, in eV for each guest, when the boundary is parted into two free faces, with the guest in its lowest form on or just under either face", "methods_and_checks": ["r²SCAN relaxations, from a learned potential's search, with the other methods as single points on those structures, scaled to their own lattices. They're at 0 K, with one guest in a small periodic cell. In our tests on 14 cases in metals, twice the area moved the lowest segregation energy by 0.04 eV on average (6% of the mean size, and at most 0.20 eV), and the change in the work of separation by 0.05 eV on average (5% of the mean size, and at most 0.39 eV). Harder searches on other potentials found a form over 0.05 eV lower, in the bulk or at the boundary, in none of 40 random cases, and on the faces in 1 of 40. This sort passed its lab check, of the sign of a guest's effect on cohesion in metals. Most of those measurements are loose, and the size of the change is unchecked."], "members": [{"member": "Cu", "r²SCAN": 0.09}, {"member": "Rh", "r²SCAN": -0.04, "PBEsol": 0.04, "RPBE": 0.0}, {"member": "Ir", "r²SCAN": -0.1, "PBEsol": 0.16, "RPBE": 0.14}], "agreement": {"margin": 0.05, "PBEsol against r²SCAN": {"on_each_member's_sign": {"agree": 0, "disagree": 1, "too_close_to_tell": 1}, "on_each_pair's_order": {"agree": 0, "disagree": 1}, "mean_difference": 0.17, "mean_absolute_difference_as_percent_of_the_mean_size": 242.9, "mean_absolute_difference_in_changes_between_members_as_percent_of_their_mean_size": 300.0}, "RPBE against r²SCAN": {"on_each_member's_sign": {"agree": 0, "disagree": 1, "too_close_to_tell": 1}, "on_each_pair's_order": {"agree": 0, "disagree": 1}, "mean_difference": 0.14, "mean_absolute_difference_as_percent_of_the_mean_size": 200.0, "mean_absolute_difference_in_changes_between_members_as_percent_of_their_mean_size": 333.3}}}]}